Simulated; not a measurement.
{"series": "Paramagnetic Ta on a site of a group-IV crystal, at the charge -1, with S = 1", "what_changes": "the host or the site, and with them perhaps the atom that holds the spin", "about": "These values are gathered from the members' own records, and the series may have further members that aren't given here. A pair of members is compared in the methods that have both. The methods disagree on it if two put it in opposite orders, each by more than any stated margin, and it's otherwise too close to tell if one is within that margin. Signs are counted likewise. A percentage is null where the mean size is within the margin. Agreement between methods doesn't show that they're right.", "quantities": [{"quantity": "the isotropic hyperfine coupling of ¹⁸¹Ta, in MHz", "methods_and_checks": ["These are calculated by DFT in VASP, in HSE06, a dielectric-dependent PBE0, r²SCAN and PBEsol, all at HSE06's static structure, with no spin–orbit coupling. Even in the hybrids, a small isotropic part can be off by tens of per cent or more for that reason, as each record's tests on radicals show. Each cell has one k-point. For the same spin density a coupling goes as 1/S. Against measured couplings, HSE06's median error in size was 7% for nuclei other than transition-metal guests' own, which passed our check, and 39% for those, which missed it: d³ and d⁵ ions were too small, and the d⁷ and d⁸ ions of Co, Ni and Cu too large."], "members": [{"member": "Ta_Ge(-1) in germanium", "note": "the PAW file's error in its metal's a is large", "HSE06": -94.3, "DD-PBE0": -121.0, "PBEsol": -33.7}, {"member": "Ta_Si(-1) in 4H-SiC", "note": "on the quasi-cubic site of Si; the PAW file's error in its metal's a is large", "HSE06": -196.0, "DD-PBE0": -223.0, "PBEsol": -108.0}, {"member": "Ta_Si(-1) in SiGe, ordered as zinc blende (the real alloy is random)", "note": "the PAW file's error in its metal's a is large. In PBEsol this coupling differs between the one k-point and a mesh by 12% of the larger.", "HSE06": -105.0, "DD-PBE0": -122.0, "PBEsol": -28.8}, {"member": "Ta_Si(-1) in silicon", "note": "the PAW file's error in its metal's a is large. In PBEsol this coupling differs between the one k-point and a mesh by 14% of the larger."}]}, {"quantity": "the net spin in the space that is nearer to the guest than to any other atom, in electrons", "methods_and_checks": ["These are calculated by DFT in VASP, in HSE06, a dielectric-dependent PBE0, r²SCAN and PBEsol, all at HSE06's static structure, with no spin–orbit coupling. Even in the hybrids, a small isotropic part can be off by tens of per cent or more for that reason, as each record's tests on radicals show. Each cell has one k-point. For the same spin density a coupling goes as 1/S. Against measured couplings, HSE06's median error in size was 7% for nuclei other than transition-metal guests' own, which passed our check, and 39% for those, which missed it: d³ and d⁵ ions were too small, and the d⁷ and d⁸ ions of Co, Ni and Cu too large."], "members": [{"member": "Ta_Ge(-1) in germanium", "note": "the PAW file's error in its metal's a is large", "HSE06": 1.444, "DD-PBE0": 1.31, "r²SCAN": 1.38, "PBEsol": 1.216}, {"member": "Ta_Si(-1) in 4H-SiC", "note": "on the quasi-cubic site of Si; the PAW file's error in its metal's a is large", "HSE06": 1.061, "DD-PBE0": 0.991, "r²SCAN": 1.01, "PBEsol": 0.827}, {"member": "Ta_Si(-1) in SiGe, ordered as zinc blende (the real alloy is random)", "note": "the PAW file's error in its metal's a is large", "HSE06": 1.414, "DD-PBE0": 1.263, "r²SCAN": 1.332, "PBEsol": 1.111}, {"member": "Ta_Si(-1) in silicon", "note": "the PAW file's error in its metal's a is large", "HSE06": 1.245, "DD-PBE0": 1.086, "r²SCAN": 1.125, "PBEsol": 0.923}], "agreement": {"margin": 0.02, "all methods": {"on_each_member's_sign": {"agree": 4, "disagree": 0}, "on_each_pair's_order": {"agree": 6, "disagree": 0}}, "DD-PBE0 against HSE06": {"on_each_member's_sign": {"agree": 4, "disagree": 0}, "on_each_pair's_order": {"agree": 6, "disagree": 0}, "mean_difference": -0.128, "mean_absolute_difference_as_percent_of_the_mean_size": 10.0, "mean_absolute_difference_in_changes_between_members_as_percent_of_their_mean_size": 21.5}, "r²SCAN against HSE06": {"on_each_member's_sign": {"agree": 4, "disagree": 0}, "on_each_pair's_order": {"agree": 6, "disagree": 0}, "mean_difference": -0.0792, "mean_absolute_difference_as_percent_of_the_mean_size": 6.1, "mean_absolute_difference_in_changes_between_members_as_percent_of_their_mean_size": 17.1}, "PBEsol against HSE06": {"on_each_member's_sign": {"agree": 4, "disagree": 0}, "on_each_pair's_order": {"agree": 6, "disagree": 0}, "mean_difference": -0.272, "mean_absolute_difference_as_percent_of_the_mean_size": 21.0, "mean_absolute_difference_in_changes_between_members_as_percent_of_their_mean_size": 26.6}}}]}